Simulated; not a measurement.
{"formula": "CuAl5Te8", "space_group": "C2", "property": "spontaneous polarisation and its reversal", "method": {"name": "r²SCAN+rVV10, by the Berry phase along a path from a relaxed non-polar structure, at 0 K", "program": "The DFT code, with our own scripts for that structure, the path, the branch and the barrier", "known_error": "The error of these figures isn't known, since our tests against measurement counted no such run."}, "notes": ["Of six far references that were found, DFT was given only the two that a learned potential, PET-OMat, chose after relaxing each itself. No value here is the potential's.", "References were sought only in the crystal's primitive cell. An antipolar order that needs a larger cell wasn't tried, and could lie far lower, even below the crystal.", "The search can miss a real ferroelectric, as in our tests it did NaNO₂, which reverses by turning its groups.", "The values leave out spin–orbit coupling.", "The remaining notes are on the crystal's structure and ground state.", "r²SCAN+rVV10 puts Cu's and Ag's filled d levels too high, so such a compound's gap is typically 0.6 to 1.1 eV too narrow, and can close.", "With spin–orbit coupling a gap in r²SCAN+rVV10 is usually too narrow, so it needn't be nearer the real one than the gap without."], "caution": "Some of these results are doubtful; see the notes after them.", "values": {"spontaneous_polarisation_μC_per_cm2": null, "switching_barrier_upper_bound_meV_per_atom": null, "polar_well_depth_upper_bound_meV_per_atom": null, "ideal_switching_field_upper_bound_MV_per_cm": null}, "structure": {"cell": {"a": 8.445, "b": 11.824, "c": 8.45, "beta": 89.91}, "sites": [["Cu", "2a", 0, 0, 0], ["Al", "2a", 0, 0.488, 0], ["Al", "2b", 0, 0.0107, 0.5], ["Al", "2b", 0, 0.499, 0.5], ["Al", "4c", 0.237, 0.2493, 0.7545], ["Te", "4c", 0.009, 0.6318, 0.7524], ["Te", "4c", 0.0194, 0.1299, 0.2441], ["Te", "4c", 0.243, 0.8686, 0.9879], ["Te", "4c", 0.2466, 0.8678, 0.5146]], "relaxed_in": "r²SCAN+rVV10", "starting_structure": "a guess, made by putting other elements into another crystal's structure, and relaxing or resizing it with learned potentials"}, "ground_state": {"method": "r²SCAN+rVV10", "program": "dft", "energy_above_hull_meV_per_atom": 0, "magnetic_order": "none"}, "notes_on_the_results": {"notes": ["This run failed a check, so its figures are only in these notes, as calculated, and aren't given as values. The route that was found is so long and so high that it says little of the crystal's own polarisation.", "The polarisation came out as 67.2 μC/cm², along +b. The polarisation is the change from the reference, a non-polar structure halfway to the reversed crystal, on the one branch that the Berry phase follows over 10 points of a path from there to the crystal, which are interpolated and not relaxed. It is the charge that this route carries, and one that moves other atoms, or turns whole molecules, can give another size or the opposite sign.", "Relaxed with its symmetry held, the reference has space group P2/m, and came out 172 meV per atom above the crystal.", "With its own axes and origin, it has a = 7.443 Å, b = 6.815 Å, c = 8.44 Å and beta = 91.91°, with Cu at 1a (0, 0, 0), Al at 1h (0.5, 0.5, 0.5), Al at 2j (0.5, 0.2456, 0), Al at 2k (0, 0.2355, 0.5), Te at 2m (0.2131, 0, 0.6556), Te at 2m (0.2905, 0, 0.15), Te at 2n (0.1862, 0.5, 0.3337) and Te at 2n (0.3279, 0.5, 0.8074).", "From the reference to the crystal, the crystal's sites move along the polarisation by Cu +0.01, Al1 +1.37, Al2 +1.52, Al3 −0.01, Al4 +1.51, Te1 +0.13, Te2 +0.05, Te3 −0.18 and Te4 0.00 Å, measured from the mean of the Te atoms. The largest shift in any direction is 1.91 Å, of Al.", "Barrier to reversal: at most 398 meV per atom, at 48% of the way from the crystal to the reference. The points between the two are interpolated and not relaxed, so the hump may be far smaller or absent on a better path, and another route could be easier. Without the hump, the barrier would be the reference's own height.", "Ideal switching field: at most 163 MV/cm, from the path's steepest slope of the energy against the polarisation, with the whole crystal turning over at once. Real crystals switch at far lower fields, by moving the walls between domains, if they don't break down first.", "The path has a gap at every point that was calculated, and the reference's is 0.41 eV.", "Another reference, in space group I222, lies 349 meV per atom above the crystal. It gives no polarisation, since it has no gap, or one under 0.15 eV, in r²SCAN+rVV10 (whose gaps are usually too narrow).", "The search found only far references, which take a large shear, or a shift of over 1.2 Å for some atom or 0.56 Å as a root mean square. A real crystal may well not switch by so long a route.", "A path with a barrier of over 300 meV per atom doesn't show that a field could reverse the crystal."]}, "run_times": {"this_property": ["The learned potential PET-OMat, screening of polarisation-switching paths (14 atoms, 6 paths): 41 s on 4 vCPUs (AMD EPYC).", "r²SCAN+rVV10 relaxation, 5 runs (14 atoms): from 15 s (48 k-points, 5 steps) to 31 s (24 k-points, 14 steps) on 16 vCPUs (AMD EPYC), summing to 1.8 min.", "r²SCAN+rVV10 single point (14 atoms, 96 k-points): 26 s on 4 vCPUs (AMD EPYC).", "r²SCAN+rVV10 single point with band energies, 5 runs (14 atoms): from 10 s (4×4×4 k-mesh, bands at 35 k-points) to 31 s (54 k-points, bands at 189 k-points) on 16 vCPUs (AMD EPYC), summing to 95 s.", "r²SCAN+rVV10 single point with Berry-phase polarisation, 10 runs (14 atoms, 100 k-points): 12 to 22 s each on 16 vCPUs (AMD EPYC), summing to 2.9 min.", "Together these used 1.7 vCPU-hours."]}}